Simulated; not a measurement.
{"property": "ideal tensile strength", "host": "HfB2", "host_structure": "AlB2-type", "load": "tension along [0 0 0 1]", "series": ["Ideal strengths of AlB2-type HfB2", "The ideal strength of AlB2-type crystals in tension along [0 0 0 1]"], "definition": "The crystal is stretched along [0 0 0 1], which is z, with its atoms and the other five stresses relaxed. The x axis is along [2 -1 -1 0]. The ideal strength is the first peak of the true stress against the engineering strain, along a path that keeps the cell's periodicity and the symmetry that the load leaves. It is an upper bound for a crystal with no defects, and real ones usually fail far below it.", "method": "r²SCAN, PBEsol and RPBE each relaxed the crystal and followed its own path, in VASP 6.6.1 (a patched build), in a cell of 3 atoms with 6,859 k-points and Methfessel–Paxton smearing of 0.2 eV. All values are from plane waves to 600 eV and the PAW datasets Hf_sv_GW and B_GW. Stresses were corrected for the basis's Pulay stress. An optimiser of ours relaxed whatever the load's symmetry leaves free, until what was left should change the stress by about 1% or 0.02 GPa, though a point, even the peak, can be some 6% high where the crystal is about to give way. The highest point was then nudged, within that symmetry, and relaxed again more tightly. A fall of under 2% or 0.12 GPa isn't counted as a peak. The peak is the highest calculated point, so its strain can be off by half a step, and its stress can be about 2% low. The runs had no spin, and at the highest stress a start from parallel moments found no lower state. r²SCAN's path was tested near its highest stress, and further back if it was unstable there. The test took the phonons by finite displacements (Phonopy), at the 8 wavevectors of a supercell of 24 atoms with 288 k-points, and long waves in every direction from the elastic constants under that stress. It misses instabilities at other wavevectors, and any that has healed by that strain. Wavevectors are in the conventional cell's reciprocal vectors. There is no spin–orbit coupling, zero-point motion or temperature.", "known_errors": "On the cases calculated so far, the main method missed its check against published measurements, most of them taken from abstracts or at second hand: the limit in tension should be at least the strength of the best whiskers, nanowires and sheets, and was 2.4 times that at the median of 31 axes. But it was over 10% below in 5, mostly fcc metals along [1 1 0], whose measurements are themselves doubtful. Over all, the order was right in 84% of the pairs whose measurements differ by over 30%. In a sample of cases, a finer k-mesh with less smearing moved most peaks by under 1%, but several metals' by up to 7%. Where a curve pauses, the mesh can also decide whether that pause counts as the first peak, and so change the value severalfold. Single points in a second code, our DFT code, on the same structures gave most peak stresses within 2%, and all over 1 GPa within 6%. A metal's first slope is less certain than its peak. ", "peak_stress_GPa": {"r2SCAN": 58.8, "PBEsol": 60.4, "RPBE": 53.1}, "agreement": "The methods span 7.3 GPa, or 13% of their mean size.", "strain_at_the_peak_percent": {"r2SCAN": 32.5, "PBEsol": 32.5, "RPBE": 32.5}, "how_the_path_ends": {"r2SCAN, PBEsol and RPBE": "The stress passes through a smooth peak."}, "earlier_instability": "In r²SCAN no tested phonon or long wave is clearly unstable at a strain of 25.0%, where the stress is 96% of its highest.", "peak_stress_over_modulus_under_this_load_r2SCAN": 0.14, "unstrained_crystal": {"space_group": "P6/mmm (191)", "conventional_cell_to_which_the_indices_refer": {"r2SCAN": {"a_ang": 3.136, "c_ang": 3.482, "gamma": 120.0}, "PBEsol": {"a_ang": 3.129, "c_ang": 3.454, "gamma": 120.0}, "RPBE": {"a_ang": 3.163, "c_ang": 3.513, "gamma": 120.0}}, "modulus_under_this_load_from_the_elastic_constants_r2SCAN_GPa": 421, "the_same_from_a_parabola_through_the_path's_first_three_points_r2SCAN_GPa": 420, "structure_r2SCAN": {"cell_ang": [[3.136, 0.0, 0.0], [-1.568, 2.716, 0.0], [0.0, 0.0, 3.482]], "atoms_ang": ["Hf 0.000 0.000 0.000", "B 0.000 1.811 1.741", "B 1.568 0.905 1.741"]}}, "path_r2SCAN": {"columns": ["strain_percent", "stress_GPa", "energy_meV_per_atom", "volume_change_percent", "strain_along_x_percent", "strain_along_y_percent", "the_Hf–B_bond_that_stretches_most_ang"], "rows": ["0.0 | 0.01 | 0.0 | 0.0 | 0.0 | 0.0 | 2.512", "1.0 | 4.13 | 1.3 | 0.6 | -0.2 | -0.2 | 2.522", "2.5 | 10.0 | 7.8 | 1.6 | -0.4 | -0.4 | 2.537", "5.0 | 19.2 | 30.2 | 3.3 | -0.8 | -0.8 | 2.563", "7.5 | 27.1 | 65.3 | 5.1 | -1.1 | -1.1 | 2.59", "10.0 | 34.1 | 111.5 | 6.8 | -1.5 | -1.5 | 2.618", "12.5 | 40.0 | 167.0 | 8.7 | -1.7 | -1.7 | 2.647", "15.0 | 44.8 | 230.1 | 10.5 | -2.0 | -2.0 | 2.676", "17.5 | 48.8 | 299.4 | 12.4 | -2.2 | -2.2 | 2.706", "20.0 | 52.0 | 373.7 | 14.3 | -2.4 | -2.4 | 2.737", "22.5 | 54.6 | 451.9 | 16.2 | -2.6 | -2.6 | 2.768", "25.0 | 56.7 | 533.4 | 18.3 | -2.7 | -2.7 | 2.8", "27.5 | 58.0 | 617.2 | 20.4 | -2.8 | -2.8 | 2.833", "30.0 | 58.7 | 702.1 | 22.4 | -3.0 | -3.0 | 2.865", "32.5 | 58.8 | 787.4 | 24.4 | -3.1 | -3.1 | 2.898", "35.0 | 58.4 | 872.3 | 26.5 | -3.2 | -3.2 | 2.932", "37.5 | 57.6 | 956.1 | 28.5 | -3.3 | -3.3 | 2.966", "40.0 | 56.6 | 1038.3 | 30.5 | -3.4 | -3.4 | 3.0"]}, "tests_of_stability_r2SCAN": {"columns": ["strain_percent", "lowest_phonon", "stiffness_of_the_softest_long_wave_GPa"], "rows": ["25.0 | 1.75 THz at q = (0, 0.5, 0) | 60.4"]}, "path_PBEsol_strain_percent_and_stress_GPa": "0.0 0.0; 1.0 4.16; 2.5 10.1; 5.0 19.3; 7.5 27.3; 10.0 34.3; 12.5 40.3; 15.0 45.1; 17.5 49.2; 20.0 52.6; 22.5 55.4; 25.0 57.7; 27.5 59.2; 30.0 60.0; 32.5 60.4; 35.0 60.1; 37.5 59.4; 40.0 58.4", "path_RPBE_strain_percent_and_stress_GPa": "0.0 0.0; 1.0 3.82; 2.5 9.27; 5.0 17.7; 7.5 24.9; 10.0 31.2; 12.5 36.5; 15.0 40.7; 17.5 44.4; 20.0 47.2; 22.5 49.6; 25.0 51.4; 27.5 52.5; 30.0 53.1; 32.5 53.1; 35.0 52.7; 37.5 51.9", "at_the_highest_stress_r2SCAN": {"space_group": "P6/mmm (191)", "stresses_xx_yy_zz_yz_xz_xy_GPa_tension_positive": [0.0, 0.0, 58.8, 0.0, 0.0, 0.0], "bonds_in_the_cell_with_their_lengths_unstrained_and_here_ang": ["12 Hf–B: 2.51 to 2.90", "3 B–B: 1.81 to 1.75"], "structure": {"cell_ang": [[3.039, 0.0, 0.0], [-1.519, 2.632, 0.0], [0.0, 0.0, 4.614]], "atoms_ang": ["Hf 0.000 0.000 0.000", "B 0.000 1.755 2.307", "B 1.519 0.877 2.307"]}}, "run_times": ["r²SCAN relaxation of the crystal, in VASP (3 atoms): 289 s on 16 vCPUs (AMD EPYC).", "r²SCAN relaxations along the path, in VASP (3 atoms): 535 s on 16 vCPUs (Intel Xeon).", "r²SCAN single point at the peak, and a trial of moments, in VASP (3 atoms): 120 s on 16 vCPUs (AMD EPYC).", "r²SCAN phonons and stiffness of the unstrained crystal, in VASP (24 atoms): 885 s on 32 vCPUs (AMD EPYC).", "r²SCAN phonons and stiffness of the strained crystal, in VASP (24 atoms): 905 s on 32 vCPUs (Intel Xeon).", "PBEsol relaxation of the crystal, in VASP (3 atoms): 40 s on 16 vCPUs (AMD EPYC).", "PBEsol relaxations along the path, in VASP (3 atoms): 283 s on 16 vCPUs (Intel Xeon).", "RPBE relaxation of the crystal, in VASP (3 atoms): 40 s on 16 vCPUs (AMD EPYC).", "RPBE relaxations along the path, in VASP (3 atoms): 249 s on 16 vCPUs (Intel Xeon)."]}